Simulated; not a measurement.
{"material": "Im-3m Ta(110) on P-4m2 Ga₂AsP(100) [zincblende (110)]", "family": "metals on semiconductors and insulators", "design": {"substrate": "Ga2AsP", "film": "Ta", "fit": 1}, "method": "One abrupt interface between two stoichiometric slabs in vacuum, at 0 K, with the film strained to the substrate. Indices are on the axes of each space group's standard setting. Each crystal was relaxed beforehand in r²SCAN+rVV10 in VASP. The learned potential PET-MAD ranked its faces and endings, and with D3 chose the arrangement, and but for magnetic metals and some other magnets set the film's thinning and inner displacements and each slab's far face, which DFT holds as they are. r²SCAN+rVV10 in our DFT code (PAW, 480 eV, dipole correction) relaxed up to 6 Å on each side of the interface, and the same atoms of each slab alone, for up to three pairs of endings. The values are those of the pair with the highest work of separation less the cost of its two cuts, which is the potential's less what the bare slabs gain in DFT. Band edges are those of the unstrained bulk crystals in HSE06, plus any spin–orbit shift from r²SCAN in VASP, lined up by the atoms' potentials in each slab's middle, and followed to the interface along any field there.", "check_against_measurements": {"summary": "The barriers were compared with published measurements on 249 pairs, whatever face was measured and with a pair's two barriers related by its measured gap, and were 0.45 eV off for electrons and 0.53 for holes (root mean square), with the largest misses on wide gaps. Their differences between two substrates under one metal beat predicting none, though for electrons only narrowly without the gaps of over 5 eV, but those between two metals on one substrate didn't: they were 0.44 eV off against 0.38, though 70% of those measured at 0.2 eV or more had the right sign. The works were compared with those of 62 pairs, mostly from liquid drops on ceramics or glass and then raised by 28% (the median by which the solid metals' calculated surface energies exceed their liquids' measured surface tensions), and were 0.76 J/m² too high on average, most of all on nitrides, SiC and diamond, and their differences were worse than predicting none (1.04 against 0.54 J/m²). The dipole is unchecked. Where two metals' barriers were calculated to differ by 0.65 eV or more, the measured difference was typically a third of that, so a ranking of metals is the calculation's, and may not hold in real contacts. The 25 electron barriers that were calculated at 0.6 eV or less, with 1.5 eV or more for holes, were 0.5 eV too low on average. About a fifth of the library was added after this comparison: most of its magnets, ordered alloys and semimetals, every crystal of over 24 atoms, and those with Pr, Nd or a noble gas. Eleven electron barriers with those metals, seven of them Cr's, were then 0.77 eV off, or 0.43 without Cr on BN, which was 2.2 eV too low. Three more were stopped unfinished.", "properties": {"electron barrier": {"bar": "missed, with an error in a change of substrate of 0.63 eV, against a bar of 0.40 and 1.31 for predicting no change", "least_change_taken_as_resolved": "0.65 eV"}, "hole barrier": {"bar": "missed, with an error in a change of substrate of 0.80 eV, against a bar of 0.40 and 1.71 for predicting no change", "least_change_taken_as_resolved": "0.8 eV"}}, "failed": {"a barrier's change between two metals on one substrate": "an error of 0.44 eV, against a bar of 0.40 and 0.38 for predicting no change", "work of separation": "an error in a change of 1.04 J/m², against a bar of 0.45 and 0.54 for predicting no change"}}, "known_limit": "Against measurements of liquid metals on crystals with a gap, this method's works of separation did worse than predicting no change. They are those of ideal, clean faces, and can be many times the measured ones, above all on diamond, SiC and nitrides.", "warnings": ["Under this face, Ga₂AsP's ordered cell has planes with unlike shares of As and P, where a random alloy's are alike. So its bare levels and the values belong to this ordering and ending, and needn't be the alloy's.", "Ga₂AsP is a small ordered cell, which stands for a crystal whose mixed atoms are usually disordered. Its gap and band edges may differ from a random one's by a few tenths of an eV.", "Nothing tests how far the two crystals would react in time, or whether this interface could be grown. Other faces, endings or oxygen contents can give very different values."], "substrate": {"formula": "Ga2AsP", "space_group": "P-4m2", "lattice_lengths_A": [3.912, 3.912, 5.561], "face": "(100)", "cells_in_the_ending": 1, "outer_planes_before_relaxing": "GaP, GaAs at 2.0 Å", "on_the_relaxed_bare_face": "each element's outermost atom lies at a depth of 0.0 Å for P, 0.5 Å for Ga and 2.1 Å for As", "hse06_gap_eV": 1.76, "r2scan_rvv10_gap_without_spin_orbit_coupling_eV": 1.45, "spin_orbit_coupling_included": true, "bare_ionisation_energy_eV": 5.4, "bare_electron_affinity_eV": 3.64}, "film": {"formula": "Ta", "space_group": "Im-3m", "lattice_lengths_A": [3.294, 3.294, 3.294], "face": "(110)", "cells_in_the_ending": 1, "outer_planes_before_relaxing": "Ta, Ta at 2.3 Å", "note": "The lattice lengths are the unstrained crystal's, and the bare levels the strained film's.", "bare_work_function_eV": 5.07}, "fit": "6 cells of Ta(110) on 2 of Ga₂AsP(100), with [1-1-1] along [001], in 43.5 Å² and 78 atoms; the film is strained by −2.5% and −3.0% in the plane and +3.1% along its normal", "values": {"electron_barrier_eV": 0.98, "hole_barrier_eV": 0.78, "work_of_separation_J_per_m2": 2.96, "shortest_distance_across_A": 2.51, "interface_dipole_eV": 0.46}, "standard_errors": {}, "definitions": {"electron_barrier_eV": "The substrate's conduction edge less the Fermi level.", "hole_barrier_eV": "The Fermi level less the substrate's valence edge.", "work_of_separation_J_per_m2": "The energy to part the interface into two relaxed slabs, with the film still strained.", "shortest_distance_across_A": "The shortest distance between an atom of the substrate and one of the film.", "interface_dipole_eV": "How far joining raises the film's levels against the substrate's, from where a common vacuum level puts them."}, "search": ["the learned potential PET-MAD, with D3's dispersion, relaxed 32 placings of 2 pairs of endings, and has a work of separation of 2.81 J/m² for this one", "Ga₂AsP ends, before relaxing and in one cell of its face, in GaP, GaAs at 2.0 Å", "Ga₂AsP's indices are on its ordered cell's axes, and its (100) is the (110) face of its parent zincblende"], "other_endings": ["in the same DFT with Ga₂AsP ending in GaAs, GaP at 2.0 Å, which ranks 0.24 J/m² behind: electron barrier 0.63 eV, hole barrier 1.13 eV, dipole +0.82 eV and work of separation 2.71 J/m², with a bare ionisation energy of 5.38 eV for Ga₂AsP and Ta–As nearest across (its joined cell's furthest atom, of As, moved 1.25 Å; less sure, for a rearranged joined cell and the start of a reaction or of mixing)"], "bonding": "shortest distance across 2.51 Å (Ta–P, the film's atom first); contacts within 1.17 times their covalent radii and 0.7 Å of both atoms' shortest: Ta–P 13.8 per nm² at 2.51–2.59 Å, Ta–Ga 18.4 per nm² at 2.56–3.14 Å", "structure": {"cell_A": [[0.0, 5.561, 0.0], [-7.824, 0.0, 0.0], [0.0, 0.0, 48.0]], "symbols": "Ga As Ga P Ga As Ga P Ga As Ga P Ga As Ga P Ga As Ga P Ga As Ga P Ga As Ga P Ga As Ga P Ga As Ga P Ga As Ga P Ga As Ga P Ga As Ga P Ta Ta Ta Ta Ta Ta Ta Ta Ta Ta Ta Ta Ta Ta Ta Ta Ta Ta Ta Ta Ta Ta Ta Ta Ta Ta Ta Ta Ta Ta", "substrate_atoms": 48, "positions_from_the_learned_potential_A": [[-1.96, 4.55, 8.03], [-3.91, 0.17, 7.3], [-3.91, 1.43, 9.42], [-1.95, 2.78, 9.57], [-1.95, 4.15, 11.52], [-3.91, 0.04, 11.46], [-3.91, 1.44, 13.45], [-1.96, 2.78, 13.45], [-1.96, 4.12, 15.4], [-3.91, 0.0, 15.4], [-3.91, 1.44, 17.36], [-1.96, 2.78, 17.36], [-1.96, 4.12, 19.31], [-3.91, 0.0, 19.31], [-3.91, 1.44, 21.27], [-1.96, 2.78, 21.27], [-1.96, 4.12, 23.23], [-3.91, 0.0, 23.23], [-3.88, 1.47, 25.15], [-1.92, 2.81, 25.2], [-1.93, 4.02, 27.26], [-3.89, 5.44, 26.99], [-3.99, 0.67, 29.19], [-1.94, 2.76, 29.28], [-5.87, 4.55, 8.03], [-7.82, 0.17, 7.3], [-7.82, 1.43, 9.42], [-5.86, 2.78, 9.57], [-5.86, 4.15, 11.52], [-7.82, 0.04, 11.46], [0.0, 1.44, 13.45], [-5.87, 2.78, 13.45], [-5.87, 4.12, 15.4], [0.0, 0.0, 15.4], [0.0, 1.44, 17.36], [-5.87, 2.78, 17.36], [-5.87, 4.12, 19.31], [0.0, 0.0, 19.31], [0.0, 1.44, 21.27], [-5.87, 2.78, 21.27], [-5.87, 4.12, 23.23], [0.0, 0.0, 23.23], [-0.03, 1.43, 25.16], [-5.88, 2.73, 25.16], [-5.96, 4.17, 26.99], [-0.03, 0.11, 27.19], [-6.77, 1.13, 29.17], [-6.27, 3.57, 29.27], [-5.37, 2.23, 40.7], [-6.67, 1.31, 38.42], [-5.37, 2.23, 36.0], [-6.67, 1.3, 33.59], [-5.35, 2.21, 31.22], [-0.15, 3.16, 40.7], [-1.46, 2.23, 38.42], [-0.15, 3.16, 36.0], [-1.44, 2.25, 33.6], [-0.17, 3.1, 31.1], [-2.76, 4.09, 40.7], [-4.06, 3.16, 38.42], [-2.76, 4.09, 36.0], [-4.06, 3.16, 33.59], [-2.75, 4.2, 31.19], [-5.37, 5.01, 40.7], [-6.67, 4.09, 38.42], [-5.37, 5.01, 36.0], [-6.67, 4.07, 33.55], [-5.39, 4.99, 31.16], [-0.15, 0.38, 40.7], [-1.46, 5.01, 38.42], [-0.15, 0.38, 36.0], [-1.47, 5.02, 33.62], [-0.22, 0.3, 31.38], [-2.76, 1.3, 40.7], [-4.06, 0.38, 38.42], [-2.76, 1.31, 36.0], [-4.08, 0.38, 33.59], [-2.74, 1.4, 31.28]], "relaxed_positions_A": [[-1.96, 4.55, 8.03], [-3.91, 0.17, 7.3], [-3.91, 1.43, 9.42], [-1.95, 2.78, 9.57], [-1.95, 4.15, 11.52], [-3.91, 0.04, 11.46], [-3.91, 1.44, 13.45], [-1.96, 2.78, 13.45], [-1.96, 4.12, 15.4], [-3.91, 0.0, 15.4], [-3.91, 1.44, 17.36], [-1.96, 2.78, 17.36], [-1.96, 4.12, 19.31], [-3.91, 0.0, 19.31], [-3.91, 1.44, 21.27], [-1.96, 2.78, 21.27], [-1.96, 4.12, 23.23], [-3.91, 0.0, 23.23], [-3.87, 1.47, 25.16], [-1.92, 2.81, 25.2], [-1.91, 4.03, 27.26], [-3.88, 5.44, 26.99], [-4.04, 0.65, 29.2], [-1.97, 2.81, 29.31], [-5.87, 4.55, 8.03], [-7.82, 0.17, 7.3], [-7.82, 1.43, 9.42], [-5.86, 2.78, 9.57], [-5.86, 4.15, 11.52], [-7.82, 0.04, 11.46], [0.0, 1.44, 13.45], [-5.87, 2.78, 13.45], [-5.87, 4.12, 15.4], [0.0, 0.0, 15.4], [0.0, 1.44, 17.36], [-5.87, 2.78, 17.36], [-5.87, 4.12, 19.31], [0.0, 0.0, 19.31], [0.0, 1.44, 21.27], [-5.87, 2.78, 21.27], [-5.87, 4.12, 23.23], [0.0, 0.0, 23.23], [-0.02, 1.43, 25.18], [-5.88, 2.73, 25.15], [-5.94, 4.16, 26.99], [-0.01, 0.1, 27.21], [-6.77, 1.09, 29.21], [-6.19, 3.5, 29.27], [-5.4, 2.26, 40.74], [-6.71, 1.34, 38.45], [-5.4, 2.27, 36.03], [-6.69, 1.31, 33.66], [-5.34, 2.19, 31.26], [-0.19, 3.19, 40.74], [-1.49, 2.27, 38.45], [-0.19, 3.19, 36.03], [-1.46, 2.28, 33.64], [-0.17, 3.14, 31.09], [-2.79, 4.12, 40.74], [-4.1, 3.19, 38.45], [-2.8, 4.12, 36.03], [-4.09, 3.19, 33.65], [-2.78, 4.19, 31.24], [-5.4, 5.04, 40.74], [-6.71, 4.12, 38.45], [-5.4, 5.05, 36.03], [-6.71, 4.09, 33.61], [-5.45, 4.97, 31.19], [-0.19, 0.41, 40.74], [-1.49, 5.05, 38.45], [-0.19, 0.41, 36.03], [-1.51, 5.05, 33.7], [-0.25, 0.35, 31.45], [-2.79, 1.34, 40.74], [-4.1, 0.41, 38.45], [-2.8, 1.34, 36.03], [-4.11, 0.41, 33.63], [-2.75, 1.39, 31.28]], "largest_force_eV_per_A": 0.062}, "run_times": ["structure search with the learned potential PET-MAD and D3 (78 atoms): 147 s on 16 vCPUs (AMD EPYC).", "r²SCAN+rVV10 potentials and edges of a bulk crystal in our DFT code (4 atoms): 7 s on 16 vCPUs (Intel Xeon).", "HSE06 band edges of a bulk crystal in our DFT code (4 atoms): 6 s on 16 vCPUs (AMD EPYC).", "r²SCAN+rVV10 relaxation of a slab in our DFT code, 5 runs (30 to 78 atoms): 45 to 469 s each on 16 vCPUs (AMD EPYC, Intel Xeon).", "r²SCAN+rVV10 single point of a slab in our DFT code, 5 runs (30 to 78 atoms): 36 to 250 s each on 16 vCPUs (AMD EPYC, Intel Xeon)."]}